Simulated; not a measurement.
{"series": "Adsorption of GeH4 on rutile SnO₂(110)", "what_changes": "how the surface is ended", "about": "These values are gathered from the members' own records, and the series may have further members that aren't given here. A pair of members is compared in the methods that have both. The methods disagree on it if two put it in opposite orders, each by more than any stated margin, and it's otherwise too close to tell if one is within that margin. Signs are counted likewise. A percentage is null where the mean size is within the margin. Agreement between methods doesn't show that they're right.", "quantities": [{"quantity": "adsorption energy, in eV", "methods_and_checks": ["Plane-wave PAW DFT, with one adsorbate in a periodic slab's cell. A learned potential proposed the poses, r²SCAN+rVV10 relaxed the best, and the other functionals took its lowest structure, which they relaxed again on metals and left as it was elsewhere, so another form may be lower in them. Each value is for the lowest structure found in which the adsorbate stays whole, counted from the clean slab and the free adsorbate, and is negative for binding. A member that reacted in every start, or in effect in its lowest structure, is missing. Reactions weren't searched for and no barrier was calculated, so a member with no remark on a lower product may be only metastable too. Members can also differ in their cell, as each one's coverage shows, and unlike surfaces in their slab's thickness and in how fully they're ended."], "members": [{"member": "bare rutile SnO₂(110)", "note": "0.8 per nm²; H partly bonded to the surface's Sn at 2.06 Å; the search also met a lower product of a reaction, at -2.38 eV in r²SCAN+rVV10; that product may have a partly filled band, so its energy may depend more than usual on the coverage; its class is unchecked against measurements; its own record has a doubt", "r²SCAN+rVV10": -0.66, "rev-vdW-DF2": -0.53, "RPBE-D3": -0.46, "HSE06-D3": -0.72, "ωB97M-V": -0.68}, {"member": "fluorinated rutile SnO₂(110), with 4.7 terminal F and 4.7 bridging F per nm²", "note": "0.8 per nm²; no bond to the surface; the search also met a lower product of a reaction, at -0.41 eV in r²SCAN+rVV10; that product may have a partly filled band, so its energy may depend more than usual on the coverage; its class is unchecked against measurements; its own record has a doubt", "r²SCAN+rVV10": -0.22, "rev-vdW-DF2": -0.19, "RPBE-D3": -0.19, "HSE06-D3": -0.27, "ωB97M-V": -0.23}, {"member": "hydroxylated rutile SnO₂(110), with 4.7 terminal OH and 4.7 bridging OH per nm²", "note": "0.8 per nm²; no bond to the surface; its class is unchecked against measurements", "r²SCAN+rVV10": -0.24, "rev-vdW-DF2": -0.2, "RPBE-D3": -0.23, "HSE06-D3": -0.31, "ωB97M-V": -0.27}], "agreement": {"margin": 0.05, "all methods": {"on_each_member's_sign": {"agree": 3, "disagree": 0}, "on_each_pair's_order": {"agree": 2, "disagree": 0, "too_close_to_tell": 1}}, "rev-vdW-DF2 against r²SCAN+rVV10": {"on_each_member's_sign": {"agree": 3, "disagree": 0}, "on_each_pair's_order": {"agree": 2, "disagree": 0, "too_close_to_tell": 1}, "mean_difference": 0.0667, "mean_absolute_difference_as_percent_of_the_mean_size": 17.9, "mean_absolute_difference_in_changes_between_members_as_percent_of_their_mean_size": 22.7}, "RPBE-D3 against r²SCAN+rVV10": {"on_each_member's_sign": {"agree": 3, "disagree": 0}, "on_each_pair's_order": {"agree": 2, "disagree": 0, "too_close_to_tell": 1}, "mean_difference": 0.08, "mean_absolute_difference_as_percent_of_the_mean_size": 21.4, "mean_absolute_difference_in_changes_between_members_as_percent_of_their_mean_size": 43.2}, "HSE06-D3 against r²SCAN+rVV10": {"on_each_member's_sign": {"agree": 3, "disagree": 0}, "on_each_pair's_order": {"agree": 2, "disagree": 0, "too_close_to_tell": 1}, "mean_difference": -0.06, "mean_absolute_difference_as_percent_of_the_mean_size": 16.1, "mean_absolute_difference_in_changes_between_members_as_percent_of_their_mean_size": 4.5}, "ωB97M-V against r²SCAN+rVV10": {"on_each_member's_sign": {"agree": 3, "disagree": 0}, "on_each_pair's_order": {"agree": 2, "disagree": 0, "too_close_to_tell": 1}, "mean_difference": -0.02, "mean_absolute_difference_as_percent_of_the_mean_size": 5.4, "mean_absolute_difference_in_changes_between_members_as_percent_of_their_mean_size": 4.5}}}]}